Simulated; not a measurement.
{"property": "energy of slip along a plane", "host": "Ti2AlC", "host_structure": "MAX-phase", "slip": "slip by 1/3[1 1 -2 0] on (0 0 0 1)", "series": ["The slip by 1/3[1 1 -2 0] on (0 0 0 1) in MAX-phase crystals", "Slip in MAX-phase Ti2AlC"], "definition": "It's the generalised stacking-fault energy: the excess over the perfect crystal, for each unit of area, as the crystal above a plane slips on that below. Its highest value is the unstable fault energy, and isn't a dislocation's Peierls barrier. On the straight path the atoms and the cell relax only along the normal. Its second half mirrors its first. On the free path they also relax sideways, at right angles to the vector. No atom relaxes along the vector, and the plane keeps its smallest cell, so a lower route may exist. This slip was chosen for its wide gap and short vector, and needn't be one that the crystal uses. Where the plane has unlike gaps between its layers of atoms, the curve is for one of them, which the structure shows.", "method": "r²SCAN, with plane waves and PAW, in a leaning periodic cell of 16 atoms with no vacuum, and one slip plane in its 27 Å. The learned potential PET-MAD mapped 121 shifts, up to 1.1 Å to either side of the straight path, in each of 2 gaps between atomic planes, and chose the gap. Its lowest route gave the free path's starts. The plane waves faded out smoothly about a cutoff of 390 eV, with Gaussian smearing of 0.2 eV, and energies are taken to zero width. It was relaxed on 11×11×1 (generalised) k-points, and its energy is on 18×18×2 (generalised). The DFT code's search for lower electronic states ran on each final structure, and included magnetic ones. PBEsol, RPBE and LDA repeated the highest points as single points on r²SCAN's structures, at 390, 390 and 390 eV. The structures were scaled by 0.994 for PBEsol, 1.009 for RPBE and 0.986 for LDA, which brings the pure host to that functional's own volume. There is no spin–orbit coupling, and no vibration or temperature. Neighbours are listed out to 2.57 Å, or to 1.22 times the nearest one's distance if that is more.", "known_errors": "The energy of slip hasn't been checked against measurements. Cells half as long again moved six curves' tops by 0.3% on average. A search on a wider grid, with about four times the points, found no lower unbroken path for any of 20 curves drawn at random.", "geometry_r2SCAN": {"vector_in_the_printed_cells_ang": [-3.055, 0.0, 0.0], "its_length_ang": 3.055, "gap_between_the_atomic_planes_ang": 2.283}, "straight_path": {"highest_energy_mJ_per_m2": {"r2SCAN": 1517, "PBEsol": 1445, "RPBE": 1335, "LDA": 1473}, "agreement": "The methods agree on the sign. They span 182, or 13% of their mean size.", "its_share_of_the_vector": 0.5, "steepest_slope_r2SCAN_GPa": 15.04, "curve_r2SCAN": {"share_of_the_vector": [0.083, 0.167, 0.25, 0.333, 0.417, 0.5], "energy_mJ_per_m2": [103, 375, 738, 1111, 1406, 1517], "restoring_stress_GPa": [7.79, 13.03, 14.88, 13.52, 8.41, 0.0], "expansion_along_the_normal_ang": [0.01, 0.07, 0.13, 0.2, 0.24, 0.26], "shortest_distance_across_the_plane_ang": ["Ti–Al 2.78", "Ti–Al 2.71", "Ti–Al 2.69", "Ti–Al 2.69", "Ti–Al 2.69", "Ti–Al 2.70"]}, "at_the_highest_point_r2SCAN": {"on_the_coarser_mesh_mJ_per_m2": 1508, "nearest_inequivalent_atoms": [{"element": "Ti", "height_ang": -3.55, "neighbours_ang": "3 C at 2.108", "bader_charge_e": 1.44}, {"element": "C", "height_ang": -2.4, "neighbours_ang": "3 Ti at 2.092, 3 Ti at 2.108", "bader_charge_e": -2.11}, {"element": "Ti", "height_ang": -1.27, "neighbours_ang": "3 C at 2.092", "bader_charge_e": 1.38}, {"element": "Al", "height_ang": 1.27, "neighbours_ang": "1 Ti at 2.695, 3 Ti at 2.908, 6 Al at 3.055", "bader_charge_e": -0.7}, {"element": "Ti", "height_ang": 3.58, "neighbours_ang": "3 C at 2.100", "bader_charge_e": 1.45}, {"element": "C", "height_ang": 4.72, "neighbours_ang": "3 Ti at 2.100, 3 Ti at 2.105", "bader_charge_e": -2.07}], "cell_ang": [[3.055, 0.0, 0.0], [1.527, 2.646, 0.0], [-1.527, 0.0, 27.692]], "atoms_ang": ["Al 3.055 1.764 1.086", "Ti 1.527 0.882 3.368", "C 0.000 0.000 4.514", "Ti 3.055 1.764 5.661", "Al 1.527 0.882 7.939", "Ti 3.055 1.764 10.219", "C 0.000 0.000 11.373", "Ti 1.527 0.882 12.499", "Al 1.527 1.764 15.045", "Ti 0.000 0.882 17.357", "C 1.527 0.000 18.497", "Ti 1.527 1.764 19.646", "Al 0.000 0.882 21.924", "Ti 1.527 1.764 24.204", "C 1.527 0.000 25.350", "Ti 0.000 0.882 26.496"]}}, "free_path": {"highest_energy_mJ_per_m2": {"r2SCAN": 770, "PBEsol": 706, "RPBE": 673, "LDA": 708}, "agreement": "The methods agree on the sign. They span 97, or 14% of their mean size.", "its_share_of_the_vector": 0.64, "curve_r2SCAN": {"share_of_the_vector": [0.083, 0.167, 0.25, 0.333, 0.417, 0.5, 0.583, 0.64, 0.667, 0.75, 0.833, 0.917], "energy_mJ_per_m2": [99.4, 336, 596, 759, 734, 683, 734, 770, 759, 596, 336, 99.4], "restoring_stress_GPa": [7.31, 10.33, 8.83, 2.58, -2.91, 0.0, 2.91, 0.0, -2.58, -8.83, -10.33, -7.31], "expansion_along_the_normal_ang": [0.01, 0.05, 0.08, 0.08, 0.08, 0.06, 0.08, 0.08, 0.08, 0.08, 0.05, 0.01], "move_to_the_side_ang": [-0.04, -0.13, -0.28, -0.5, -0.77, -0.88, -0.77, -0.6, -0.5, -0.28, -0.13, -0.04], "shortest_distance_across_the_plane_ang": ["Ti–Al 2.79", "Ti–Al 2.76", "Ti–Al 2.77", "Ti–Al 2.81", "Ti–Al 2.84", "Ti–Al 2.92", "Ti–Al 2.84", "Ti–Al 2.83", "Ti–Al 2.81", "Ti–Al 2.77", "Ti–Al 2.76", "Ti–Al 2.79"]}, "at_the_highest_point_r2SCAN": {"on_the_coarser_mesh_mJ_per_m2": 757, "nearest_inequivalent_atoms": [{"element": "Ti", "height_ang": -3.47, "neighbours_ang": "3 C at 2.099", "bader_charge_e": 1.44}, {"element": "C", "height_ang": -2.33, "neighbours_ang": "3 Ti at 2.099, 3 Ti at 2.106", "bader_charge_e": -2.08}, {"element": "Ti", "height_ang": -1.18, "neighbours_ang": "3 C at 2.106", "bader_charge_e": 1.41}, {"element": "Al", "height_ang": 1.18, "neighbours_ang": "2 Ti at 2.830, 1 Ti at 2.880, 2 Ti at 2.919, 6 Al at 3.055, 1 Ti at 3.258", "bader_charge_e": -0.78}, {"element": "C", "height_ang": 4.63, "neighbours_ang": "5 Ti at 2.103, 1 Ti at 2.107", "bader_charge_e": -2.06}], "cell_ang": [[3.055, 0.0, 0.0], [1.527, 2.646, 0.0], [1.1, 0.595, 27.512]], "atoms_ang": ["Al 3.055 1.756 1.101", "Ti 1.527 0.874 3.382", "C 4.582 2.638 4.529", "Ti 3.055 1.756 5.675", "Al 1.527 0.874 7.954", "Ti 3.055 1.757 10.240", "C 4.582 2.639 11.379", "Ti 1.527 0.872 12.529", "Al 4.155 2.393 14.880", "Ti 2.627 1.468 17.189", "C 1.100 0.587 18.331", "Ti 4.155 2.352 19.481", "Al 2.627 1.469 21.758", "Ti 4.155 2.351 24.038", "C 1.100 0.588 25.184", "Ti 2.627 1.469 26.331"]}}, "perfect_crystal_r2SCAN": {"space_group": "P6_3/mmc (194)", "unstrained_cell_to_which_the_indices_refer": {"a_ang": 3.055, "b_ang": 3.055, "c_ang": 13.716, "alpha": 90.0, "beta": 90.0, "gamma": 120.0}, "bulk_modulus_at_fixed_shape_and_sites_GPa": 170, "atoms": [{"element": "Al", "neighbours_ang": "6 Ti at 2.885, 6 Al at 3.055", "bader_charge_e": -0.82}, {"element": "Ti", "neighbours_ang": "3 C at 2.103", "bader_charge_e": 1.44}, {"element": "C", "neighbours_ang": "6 Ti at 2.103", "bader_charge_e": -2.07}]}, "run_times": ["r²SCAN relaxation of the perfect crystal, in the DFT code (8 atoms): 49 s on 8 vCPUs (AMD EPYC).", "a search of paths of slip on the learned potential PET-MAD (16 atoms): 32 s on 16 vCPUs (Intel Xeon).", "r²SCAN single points of the perfect crystal, in the DFT code (16 atoms): 38 s on 8 vCPUs (AMD EPYC).", "r²SCAN relaxations and single points along a slip, in the DFT code, 4 runs (16 atoms): 130 to 1,006 s each on 16 vCPUs (AMD EPYC).", "PBEsol search for the perfect crystal's volume, in the DFT code (8 atoms): 16 s on 8 vCPUs (AMD EPYC).", "PBEsol single points on r²SCAN's structures, in the DFT code (16 atoms): 98 s on 16 vCPUs (AMD EPYC).", "RPBE search for the perfect crystal's volume, in the DFT code (8 atoms): 19 s on 8 vCPUs (AMD EPYC).", "RPBE single points on r²SCAN's structures, in the DFT code (16 atoms): 133 s on 16 vCPUs (AMD EPYC).", "LDA search for the perfect crystal's volume, in the DFT code (8 atoms): 14 s on 8 vCPUs (AMD EPYC).", "LDA single points on r²SCAN's structures, in the DFT code (16 atoms): 102 s on 16 vCPUs (AMD EPYC)."]}